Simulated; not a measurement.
{"series": "S in place of Mo at the dislocations of Mo", "what_changes": "the dislocation", "about": "These values are gathered from the members' own records, and the series may have further members that aren't given here. A pair of members is compared in the methods that have both. The methods disagree on it if two put it in opposite orders, each by more than any stated margin, and it's otherwise too close to tell if one is within that margin. Signs are counted likewise. A percentage is null where the mean size is within the margin. Agreement between methods doesn't show that they're right.", "quantities": [{"quantity": "the binding energy at the best place found, in eV (positive for attraction)", "methods_and_checks": ["Plane-wave PAW DFT, on periodic arrays of dislocations 1 to 4 nm apart. PBEsol relaxed the structures, or RPBE those of Fe, Co and Ni, and the other methods are single points. This kind of calculation narrowly missed its check against measurements. r²SCAN gave 9 of 13 bindings within a factor of 1.5 (median error 18%), while H in Al, N in Fe, O in Ta and Ag in Al were 36 to 70% too weak. Differences between like cases had 13 of 16 signs right, but a median error of 53%, where 50% was allowed. That covers only the hosts Al, Fe, Ni, Cu, Ag, Ta and W."], "members": [{"member": "1/2⟨111⟩ edge dislocation", "PBEsol": 1.83, "r²SCAN": 2.07, "RPBE": 1.83}, {"member": "1/2⟨111⟩ screw dislocation", "PBEsol": 1.04, "r²SCAN": 1.26, "RPBE": 1.08}, {"member": "1/2⟨111⟩ 71° mixed dislocation", "PBEsol": 1.82, "r²SCAN": 2.05, "RPBE": 1.81}, {"member": "⟨100⟩ edge dislocation", "PBEsol": 2.83, "r²SCAN": 3.04, "RPBE": 2.69}], "agreement": {"margin": 0.03, "all methods": {"on_each_member's_sign": {"agree": 4, "disagree": 0}, "on_each_pair's_order": {"agree": 5, "disagree": 0, "too_close_to_tell": 1}}, "r²SCAN against PBEsol": {"on_each_member's_sign": {"agree": 4, "disagree": 0}, "on_each_pair's_order": {"agree": 5, "disagree": 0, "too_close_to_tell": 1}, "mean_difference": 0.225, "mean_absolute_difference_as_percent_of_the_mean_size": 12.0, "mean_absolute_difference_in_changes_between_members_as_percent_of_their_mean_size": 1.9}, "RPBE against PBEsol": {"on_each_member's_sign": {"agree": 4, "disagree": 0}, "on_each_pair's_order": {"agree": 5, "disagree": 0, "too_close_to_tell": 1}, "mean_difference": -0.0275, "mean_absolute_difference_as_percent_of_the_mean_size": 2.5, "mean_absolute_difference_in_changes_between_members_as_percent_of_their_mean_size": 10.2}}}]}